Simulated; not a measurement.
{"material": "Pmmn Cu₃Al(001) on R-3 ZnGeO₃(0001)", "family": "metals on semiconductors and insulators", "design": {"substrate": "ZnGeO3", "film": "Cu3Al", "fit": 1}, "method": "One abrupt interface between two stoichiometric slabs in vacuum, at 0 K, with the film strained to the substrate. Indices are on the axes of each space group's standard setting. Each crystal was relaxed beforehand in r²SCAN+rVV10 in VASP. The learned potential PET-MAD ranked its faces and endings, and with D3 chose the arrangement, and but for magnetic metals and some other magnets set the film's thinning and inner displacements and each slab's far face, which DFT holds as they are. r²SCAN+rVV10 in our DFT code (PAW, 480 eV, dipole correction) relaxed up to 6 Å on each side of the interface, and the same atoms of each slab alone, for up to three pairs of endings. The values are those of the pair with the highest work of separation less the cost of its two cuts, which is the potential's less what the bare slabs gain in DFT. Band edges are those of the unstrained bulk crystals in HSE06, plus any spin–orbit shift from r²SCAN in VASP, lined up by the atoms' potentials in each slab's middle, and followed to the interface along any field there.", "check_against_measurements": {"summary": "The barriers were compared with published measurements on 249 pairs, whatever face was measured and with a pair's two barriers related by its measured gap, and were 0.45 eV off for electrons and 0.53 for holes (root mean square), with the largest misses on wide gaps. Their differences between two substrates under one metal beat predicting none, though for electrons only narrowly without the gaps of over 5 eV, but those between two metals on one substrate didn't: they were 0.44 eV off against 0.38, though 70% of those measured at 0.2 eV or more had the right sign. The works were compared with those of 62 pairs, mostly from liquid drops on ceramics or glass and then raised by 28% (the median by which the solid metals' calculated surface energies exceed their liquids' measured surface tensions), and were 0.76 J/m² too high on average, most of all on nitrides, SiC and diamond, and their differences were worse than predicting none (1.04 against 0.54 J/m²). The dipole is unchecked. Where two metals' barriers were calculated to differ by 0.65 eV or more, the measured difference was typically a third of that, so a ranking of metals is the calculation's, and may not hold in real contacts. The 25 electron barriers that were calculated at 0.6 eV or less, with 1.5 eV or more for holes, were 0.5 eV too low on average. About a fifth of the library was added after this comparison: most of its magnets, ordered alloys and semimetals, every crystal of over 24 atoms, and those with Pr, Nd or a noble gas. Eleven electron barriers with those metals, seven of them Cr's, were then 0.77 eV off, or 0.43 without Cr on BN, which was 2.2 eV too low. Three more were stopped unfinished.", "properties": {"electron barrier": {"bar": "missed, with an error in a change of substrate of 0.63 eV, against a bar of 0.40 and 1.31 for predicting no change", "least_change_taken_as_resolved": "0.65 eV"}, "hole barrier": {"bar": "missed, with an error in a change of substrate of 0.80 eV, against a bar of 0.40 and 1.71 for predicting no change", "least_change_taken_as_resolved": "0.8 eV"}}, "failed": {"a barrier's change between two metals on one substrate": "an error of 0.44 eV, against a bar of 0.40 and 0.38 for predicting no change", "work of separation": "an error in a change of 1.04 J/m², against a bar of 0.45 and 0.54 for predicting no change"}}, "known_limit": "Against measurements of liquid metals on crystals with a gap, this method's works of separation did worse than predicting no change. They are those of ideal, clean faces, and can be many times the measured ones, above all on diamond, SiC and nitrides. Our DFT code often warns that a k-mesh, which is shifted off Γ, lacks the crystal's symmetry. For 107 bulk crystals with that warning, the HSE06 gaps were within 0.1 eV of VASP's. Its effect on the slabs is untested.", "warnings": ["Nothing tests how far the two crystals would react in time, or whether this interface could be grown. Other faces, endings or oxygen contents can give very different values."], "substrate": {"formula": "ZnGeO3", "space_group": "R-3", "lattice_lengths_A": [4.965, 4.965, 13.788], "face": "(0001)", "cells_in_the_ending": 1, "outer_planes_before_relaxing": "Zn, O₃ at 0.8 Å, Ge₂ at 1.8 Å, O₃ at 2.9 Å", "on_the_relaxed_bare_face": "each element's outermost atom lies at a depth of 0.0 Å for Zn, 0.3 Å for O and 1.2 Å for Ge", "hse06_gap_eV": 4.46, "r2scan_rvv10_gap_without_spin_orbit_coupling_eV": 3.2, "spin_orbit_coupling_included": true, "bare_ionisation_energy_eV": 7.7, "bare_electron_affinity_eV": 3.24}, "film": {"formula": "Cu3Al", "space_group": "Pmmn", "lattice_lengths_A": [4.175, 5.096, 4.498], "face": "(001)", "cells_in_the_ending": 1, "outer_planes_before_relaxing": "CuAl, Cu₂ at 0.8 Å, Cu₂ at 2.2 Å", "on_the_relaxed_bare_face": "each element's outermost atom lies at a depth of 0.0 Å for Al and 0.0 Å for Cu", "note": "The lattice lengths are the unstrained crystal's, and the bare levels the strained film's.", "bare_work_function_eV": 4.55}, "fit": "2 cells of Cu₃Al(001) on 2 of ZnGeO₃(0001), with [010] along [1-210], in 42.7 Å² and 128 atoms; the film is strained by +3.0% and −2.6% in the plane and +0.4% along its normal", "values": {"electron_barrier_eV": 0.44, "hole_barrier_eV": 4.02, "work_of_separation_J_per_m2": 1.71, "shortest_distance_across_A": 1.98, "interface_dipole_eV": 0.86}, "standard_errors": {}, "definitions": {"electron_barrier_eV": "The substrate's conduction edge less the Fermi level.", "hole_barrier_eV": "The Fermi level less the substrate's valence edge.", "work_of_separation_J_per_m2": "The energy to part the interface into two relaxed slabs, with the film still strained.", "shortest_distance_across_A": "The shortest distance between an atom of the substrate and one of the film.", "interface_dipole_eV": "How far joining raises the film's levels against the substrate's, from where a common vacuum level puts them."}, "search": ["the learned potential PET-MAD, with D3's dispersion, relaxed 32 placings of 2 pairs of endings, and has a work of separation of 1.93 J/m² for this one", "ZnGeO₃ ends, before relaxing and in one cell of its face, in Zn, O₃ at 0.8 Å, Ge₂ at 1.8 Å, O₃ at 2.9 Å", "Cu₃Al ends, before relaxing and in one cell of its face, in CuAl, Cu₂ at 0.8 Å, Cu₂ at 2.2 Å"], "other_endings": ["in the same DFT with Cu₃Al ending in Cu₂, CuAl at 0.8 Å, CuAl at 2.3 Å, which ranks 0.30 J/m² behind: electron barrier 1.19 eV, hole barrier 3.27 eV, dipole +0.36 eV and work of separation 1.37 J/m², with a bare work function of 4.80 eV for Cu₃Al and Cu–O nearest across (its joined cell's furthest atom, of Al, moved 0.17 Å)"], "bonding": "shortest distance across 1.98 Å (Al–O, the film's atom first); contacts within 1.17 times their covalent radii and 0.7 Å of both atoms' shortest: Al–O 4.7 per nm² at 1.98–1.99 Å, Cu–Zn 11.7 per nm² at 2.32–2.93 Å", "structure": {"cell_A": [[4.965, 0.0, 0.0], [0.0, 8.6, 0.0], [0.0, 0.0, 44.8]], "symbols": "Zn O O O Ge Ge O O O Zn Zn O O O Ge Ge O O O Zn Zn O O O Ge Ge O O O Zn Zn O O O Ge Ge O O O Zn Zn O O O Ge Ge O O O Zn Zn O O O Ge Ge O O O Zn Zn O O O Ge Ge O O O Zn Zn O O O Ge Ge O O O Zn Al Cu Cu Cu Cu Cu Cu Al Al Cu Cu Cu Cu Cu Cu Al Al Cu Cu Cu Cu Cu Cu Al Al Cu Cu Cu Cu Cu Cu Al Al Cu Cu Cu Cu Cu Cu Al Al Cu Cu Cu Cu Cu Cu Al", "substrate_atoms": 80, "positions_from_the_learned_potential_A": [[2.48, 4.3, 7.3], [1.58, 2.68, 7.58], [4.01, 1.6, 7.57], [1.86, 0.02, 7.58], [4.96, 2.87, 8.53], [2.48, 1.43, 8.69], [0.87, 1.6, 9.68], [3.43, 2.75, 9.69], [0.67, 4.25, 9.69], [2.48, 4.3, 10.51], [0.0, 2.87, 11.4], [4.11, 1.25, 12.19], [1.51, 0.12, 12.19], [1.83, 2.93, 12.19], [2.48, 1.43, 13.1], [2.48, 4.3, 13.39], [3.34, 0.19, 14.3], [0.97, 1.31, 14.3], [3.13, 2.8, 14.3], [4.97, 2.87, 15.08], [2.48, 1.43, 16.01], [4.11, 4.11, 16.78], [1.51, 2.99, 16.78], [4.32, 1.5, 16.78], [0.0, 0.0, 17.69], [4.97, 2.87, 17.99], [3.34, 3.05, 18.9], [0.97, 4.18, 18.9], [0.65, 1.37, 18.9], [2.48, 1.43, 19.58], [2.5, 4.29, 20.58], [1.65, 2.64, 21.4], [4.08, 1.55, 21.4], [1.83, 0.01, 21.44], [0.05, 2.87, 22.34], [2.55, 1.4, 22.51], [1.0, 1.64, 23.63], [3.5, 2.67, 23.5], [0.73, 4.24, 23.41], [4.92, 8.58, 24.25], [0.0, 8.6, 7.3], [4.06, 6.98, 7.58], [1.53, 5.9, 7.57], [4.34, 4.32, 7.58], [2.48, 7.17, 8.53], [4.97, 5.73, 8.69], [3.35, 5.9, 9.68], [0.95, 7.05, 9.69], [3.15, 8.55, 9.69], [0.0, 8.6, 10.51], [2.48, 7.17, 11.4], [1.62, 5.55, 12.19], [3.99, 4.42, 12.19], [4.32, 7.23, 12.19], [0.0, 5.73, 13.1], [4.97, 8.6, 13.39], [0.86, 4.49, 14.3], [3.46, 5.61, 14.3], [0.65, 7.1, 14.3], [2.48, 7.17, 15.08], [4.97, 5.73, 16.01], [1.62, 8.41, 16.78], [3.99, 7.29, 16.78], [1.83, 5.8, 16.78], [2.48, 4.3, 17.69], [2.48, 7.17, 17.99], [0.86, 7.35, 18.9], [3.46, 8.48, 18.9], [3.13, 5.67, 18.9], [4.96, 5.73, 19.59], [0.04, 8.59, 20.56], [4.17, 6.97, 21.4], [1.59, 5.88, 21.42], [4.34, 4.33, 21.36], [2.57, 7.15, 22.37], [0.06, 5.69, 22.5], [3.46, 5.9, 23.51], [1.01, 6.92, 23.65], [3.19, 8.55, 23.44], [2.56, 4.28, 24.23], [3.59, 4.32, 37.5], [1.11, 4.31, 37.45], [4.84, 2.16, 36.84], [2.35, 2.17, 36.83], [4.84, 4.31, 35.3], [2.35, 4.32, 35.3], [3.59, 2.17, 34.59], [1.11, 2.17, 34.57], [3.59, 4.32, 33.1], [1.11, 4.32, 33.1], [4.83, 2.17, 32.34], [2.35, 2.17, 32.34], [4.84, 4.32, 30.92], [2.35, 4.32, 30.92], [3.59, 2.17, 30.12], [1.11, 2.17, 30.11], [3.58, 4.31, 28.69], [1.09, 4.32, 28.7], [4.84, 2.19, 27.84], [2.35, 2.13, 27.85], [4.8, 4.31, 26.42], [2.26, 4.32, 26.54], [3.59, 2.22, 25.69], [1.11, 2.1, 25.52], [3.59, 0.02, 37.5], [1.11, 0.01, 37.45], [4.84, 6.46, 36.84], [2.35, 6.47, 36.83], [4.84, 0.01, 35.3], [2.35, 0.02, 35.3], [3.59, 6.47, 34.59], [1.11, 6.47, 34.57], [3.59, 0.02, 33.1], [1.11, 0.02, 33.1], [4.83, 6.47, 32.34], [2.35, 6.47, 32.34], [4.84, 0.02, 30.92], [2.35, 0.02, 30.92], [3.59, 6.46, 30.12], [1.11, 6.47, 30.11], [3.61, 0.02, 28.71], [1.13, 0.02, 28.71], [4.84, 6.44, 27.85], [2.35, 6.5, 27.85], [4.89, 0.02, 26.57], [2.41, 0.02, 26.43], [3.6, 6.41, 25.69], [1.13, 6.53, 25.54]], "relaxed_positions_A": [[2.48, 4.3, 7.3], [1.58, 2.68, 7.58], [4.01, 1.6, 7.57], [1.86, 0.02, 7.58], [4.96, 2.87, 8.53], [2.48, 1.43, 8.69], [0.87, 1.6, 9.68], [3.43, 2.75, 9.69], [0.67, 4.25, 9.69], [2.48, 4.3, 10.51], [0.0, 2.87, 11.4], [4.11, 1.25, 12.19], [1.51, 0.12, 12.19], [1.83, 2.93, 12.19], [2.48, 1.43, 13.1], [2.48, 4.3, 13.39], [3.34, 0.19, 14.3], [0.97, 1.31, 14.3], [3.13, 2.8, 14.3], [4.97, 2.87, 15.08], [2.48, 1.43, 16.01], [4.11, 4.11, 16.78], [1.51, 2.99, 16.78], [4.32, 1.5, 16.78], [0.0, 0.0, 17.69], [4.97, 2.87, 17.99], [3.34, 3.05, 18.9], [0.97, 4.18, 18.9], [0.65, 1.37, 18.9], [2.49, 1.43, 19.65], [2.5, 4.29, 20.64], [1.65, 2.63, 21.38], [4.07, 1.55, 21.39], [1.83, 0.02, 21.44], [0.05, 2.87, 22.35], [2.55, 1.41, 22.53], [0.99, 1.64, 23.63], [3.5, 2.7, 23.48], [0.77, 4.24, 23.39], [4.88, 8.58, 24.32], [0.0, 8.6, 7.3], [4.06, 6.98, 7.58], [1.53, 5.9, 7.57], [4.34, 4.32, 7.58], [2.48, 7.17, 8.53], [4.97, 5.73, 8.69], [3.35, 5.9, 9.68], [0.95, 7.05, 9.69], [3.15, 8.55, 9.69], [0.0, 8.6, 10.51], [2.48, 7.17, 11.4], [1.62, 5.55, 12.19], [3.99, 4.42, 12.19], [4.32, 7.23, 12.19], [0.0, 5.73, 13.1], [4.97, 8.6, 13.39], [0.86, 4.49, 14.3], [3.46, 5.61, 14.3], [0.65, 7.1, 14.3], [2.48, 7.17, 15.08], [4.97, 5.73, 16.01], [1.62, 8.41, 16.78], [3.99, 7.29, 16.78], [1.83, 5.8, 16.78], [2.48, 4.3, 17.69], [2.48, 7.17, 17.99], [0.86, 7.35, 18.9], [3.46, 8.48, 18.9], [3.13, 5.67, 18.9], [4.96, 5.73, 19.65], [0.04, 8.59, 20.61], [4.17, 6.97, 21.39], [1.58, 5.89, 21.4], [4.35, 4.34, 21.35], [2.56, 7.15, 22.38], [0.07, 5.69, 22.53], [3.46, 5.89, 23.49], [1.01, 6.93, 23.65], [3.2, 8.55, 23.42], [2.59, 4.28, 24.29], [3.59, 4.31, 37.59], [1.11, 4.31, 37.54], [4.84, 2.16, 36.92], [2.35, 2.16, 36.92], [4.83, 4.31, 35.38], [2.34, 4.31, 35.38], [3.59, 2.16, 34.67], [1.1, 2.16, 34.65], [3.58, 4.31, 33.19], [1.1, 4.31, 33.19], [4.82, 2.16, 32.42], [2.35, 2.17, 32.42], [4.83, 4.31, 31.0], [2.34, 4.31, 31.0], [3.58, 2.17, 30.2], [1.1, 2.16, 30.2], [3.55, 4.31, 28.75], [1.07, 4.31, 28.77], [4.83, 2.2, 27.93], [2.33, 2.13, 27.94], [4.77, 4.31, 26.47], [2.22, 4.31, 26.6], [3.58, 2.22, 25.8], [1.1, 2.09, 25.57], [3.59, 0.01, 37.59], [1.11, 0.01, 37.54], [4.84, 6.46, 36.92], [2.35, 6.46, 36.92], [4.83, 0.01, 35.38], [2.34, 0.01, 35.38], [3.59, 6.46, 34.67], [1.1, 6.46, 34.65], [3.58, 0.01, 33.19], [1.1, 0.01, 33.19], [4.82, 6.46, 32.42], [2.35, 6.47, 32.42], [4.83, 0.01, 31.0], [2.34, 0.01, 31.0], [3.59, 6.45, 30.2], [1.1, 6.47, 30.2], [3.62, 0.01, 28.77], [1.14, 0.01, 28.78], [4.83, 6.43, 27.94], [2.34, 6.5, 27.94], [4.93, 0.01, 26.63], [2.43, 0.01, 26.49], [3.59, 6.41, 25.79], [1.12, 6.53, 25.59]], "largest_force_eV_per_A": 0.029}, "run_times": ["structure search with the learned potential PET-MAD and D3 (128 atoms): 290 s on 16 vCPUs (Intel Xeon).", "r²SCAN+rVV10 potentials and edges of a bulk crystal in our DFT code (10 atoms): 5 s on 16 vCPUs (AMD EPYC).", "HSE06 band edges of a bulk crystal in our DFT code (10 atoms): 26 s on 16 vCPUs (Intel Xeon).", "r²SCAN+rVV10 relaxation of a slab in our DFT code, 5 runs (48 to 128 atoms): 43 to 490 s each on 16 vCPUs (AMD EPYC, Intel Xeon).", "r²SCAN+rVV10 single point of a slab in our DFT code, 5 runs (48 to 128 atoms): 60 to 563 s each on 16 vCPUs (AMD EPYC, Intel Xeon)."]}